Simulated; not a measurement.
{"formula": "Sc3Ni7B2", "space_group": "P6_3/mmc", "property": "plasma frequency and Fermi velocity", "method": {"name": "r²SCAN", "program": "The DFT code and BoltzTraP2 26.3.1", "known_error": "In our tests on 28 metals, its plasma frequencies missed the measured ones by 13% in the median and were mostly too high, most of all in the magnets Fe and FeSn, at 1.7 and 2.6 times the measured."}, "notes": ["BoltzTraP2 interpolated the bands from 450 irreducible k-points. The sums over the Fermi surface are at 300 K, without spin–orbit coupling. The plasma frequency is Drude's, unscreened. All electrons are taken to have one mean free path λ, which isn't calculated. Correlations that make electrons heavier are left out."], "structure": {"cell": {"a": 4.886, "c": 13.823}, "sites": [["Sc", "2c", "1/3", "2/3", 0.25], ["Sc", "4f", "1/3", "2/3", 0.0329], ["Ni", "2a", 0, 0, 0], ["Ni", "12k", 0.1661, 0.3322, 0.6462], ["B", "2b", 0, 0, 0.25], ["B", "2d", "1/3", "2/3", 0.75]], "relaxed_in": "r²SCAN", "starting_structure": "a guess, made by putting other elements into another crystal's structure, and relaxing or resizing it with learned potentials"}, "values": {"plasma_frequency_eV": 3.12, "rms_fermi_velocity_1e5_m_per_s": 3.01, "resistivity_times_mean_free_path_1e-16_ohm_m2": 16.4, "lowest_plasma_frequency_eV": 2.61, "highest_plasma_frequency_eV": 3.95, "resistivity_times_mean_free_path_along_best_axis_1e-16_ohm_m2": 11.6, "resistivity_times_mean_free_path_along_worst_axis_1e-16_ohm_m2": 20.6}, "ground_state": {"method": "r²SCAN", "program": "dft", "energy_above_hull_meV_per_atom": 0, "magnetic_order": "none"}, "notes_on_the_results": {"notes": ["The plasma frequency is 2.61 eV in the ab plane and 3.95 along c, with a root mean square of 3.12. On their own k-mesh, these sums have 0.49 states per eV and atom at the Fermi level.", "The resistivity times λ is 20.6 × 10⁻¹⁶ Ω m² in the ab plane and 11.6 along c, with a harmonic mean of 16.4."]}, "run_times": {"this_property": ["r²SCAN single point with band energies, 7 runs (24 atoms, 192 k-points): from 15 s (bands at 72 k-points) to 52 s (bands at 320 k-points) on 16 vCPUs, summing to 3.8 min.", "BoltzTraP2, band interpolation and Boltzmann transport, 4 runs (24 atoms, 15 bands): from 3 s (42 irreducible k-points) to 5 s (450 irreducible k-points) on 4 vCPUs (AMD EPYC), summing to 14 s.", "Together these used 62 vCPU-minutes."]}}